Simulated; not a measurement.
{"formula": "Fr2Ga2Sb2O7", "space_group": "P-3m1", "property": "band gap", "method": {"name": "HSE06, without phonons or spin–orbit coupling, but for the values that name the coupling", "program": "dft", "known_error": "In our tests on crystals other than halides to which it gave 4 to 6 eV, HSE06 missed 14 measured band gaps by 0.4 eV on average, nearly always too narrow, and 28 edges of absorption by as much, either way."}, "notes": ["HSE06's band edges were sought on its k-mesh, at points where the ground state's bands lie at or near their edges, and where its own levels pointed to a narrower gap. So a place that symmetry doesn't fix is usually taken from those bands, and is only rough.", "The change that spin–orbit coupling makes to the gap is from HSE06 made self-consistent with it.", "Coordinates of k are in the reciprocal axes of the conventional cell.", "The remaining notes are on the crystal's structure and ground state.", "Nearly all the compounds of Fr from which the hull is built are copies of like elements' compounds, so a missing competing phase is likelier than usual."], "structure": {"cell": {"a": 5.831, "c": 9.407}, "sites": [["Fr", "2d", "1/3", "2/3", 0.3992], ["Ga", "2c", 0, 0, 0.1893], ["Sb", "2d", "1/3", "2/3", 0.8507], ["O", "1a", 0, 0, 0], ["O", "6i", 0.1708, 0.8292, 0.7369]], "relaxed_in": "r²SCAN", "starting_structure": "a guess, made by putting other elements into another crystal's structure, with its cell estimated from like compounds, by learned potentials and a fit to DFT's volumes"}, "values": {"band_gap_eV": 4.71, "gap_type": "indirect", "valence_top_at": "near k = (0.17, 0.17, 0)", "conduction_bottom_at": "K", "least_direct_gap_eV": 4.77, "least_direct_gap_at": "K", "band_gap_with_spin_orbit_eV": 4.7, "least_direct_gap_with_spin_orbit_eV": 4.75}, "ground_state": {"method": "r²SCAN", "program": "dft", "energy_above_hull_meV_per_atom": 0, "band_gap_eV": 3.96, "band_gap_with_spin_orbit_eV": 3.94, "magnetic_order": "none"}, "run_times": {"this_property": ["HSE06 single point with band energies (13 atoms, 36 k-points, bands at 6 k-points): 43 s on 32 vCPUs (Intel Xeon).", "HSE06 single point with band energies (13 atoms, 18 k-points, bands at 2 k-points): 23 s on 16 vCPUs (Intel Xeon).", "HSE06+SOC single point with band energies (13 atoms, 18 k-points, bands at 2 k-points): 9.5 min on 32 vCPUs (Intel Xeon).", "Together these used 5.5 vCPU-hours."]}}